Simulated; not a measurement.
{"reaction": "Cu(hfac)(cod) + HI → Cu(cod)I + Hhfac", "what": "Protolysis in the gas: the I of HI takes the place of hfac on Cu, and that leaves with its H.", "abbreviations": {"cod": "1,5-cyclooctadiene, C8H12", "Hhfac": "hexafluoroacetylacetone (enol), C5H2O2F6", "hfac": "hexafluoroacetylacetonate, C5HO2F6"}, "about": "One reaction of two uncharged molecules in the gas. The first is a precursor for atomic layer or chemical vapour deposition, a fragment of one or the product of its earlier exchanges, and the other a co-reactant, etchant, by-product or radical that it may meet. Such reactions run where doses overlap, and are only analogues of those on a surface. The reaction was listed by rule, so the same pair may react faster in another way, and its molecules may never have been made. Each is taken as a monomer, though some, such as BH3 and many of Al's, dimerise. Formulas show which atoms are joined, and no multiple bonds.", "method": {"program": "PySCF 2.15.1, in Gaussian basis sets with density fitting. Elements beyond Kr have scalar-relativistic core potentials, and lighter ones no relativity.", "search": "The learned potential OrbMol-v2 searched each molecule's shapes, conformers and spins. It sought the path from random guesses with the bonds half made, and by drawing the free molecules together, and followed each saddle down on both sides. Isomers of one complex are taken to interconvert freely.", "structures": "The lowest few forms of each molecule and the lowest path's saddles were relaxed in ωB97X-D3(BJ), in def2-TZVP with def2-SVP on C and H. So were that path's intermediates, and the reactants' complex and the deepest one where the potential binds them by over 34 kJ/mol, in one whole spin. That functional also gave the harmonic vibrations (by finite differences), the dipoles, the Mayer bond orders and the Hirshfeld charges, whose free atoms are spherical, spin-restricted Hartree–Fock ones.", "energies": "Single points on those structures in def2-TZVPD, with no counterpoise correction. ωB97M-V is the main method, and each molecule has the spin that is lowest in it. Open shells are unrestricted, and so is a singlet saddle, pair's complex or molecule with a partly filled d shell, where ωB97X-D3(BJ) finds that lower. Those states were tested for stability only in that functional, from which the others start. The d⁰ molecules of Cr, Ru and Os were tested too, unless a doubt says otherwise, but are taken as open shells only where all four functionals prefer that by 8 kJ/mol or more, since exact exchange favours it. Other singlet molecules are restricted and untested. r²SCAN has no exact exchange, and usually puts barriers too low. Spin–orbit coupling is left out, but for the levels of free O, OH and halogen atoms, which are from separate first-order PBE0 runs in our DFT code.", "thermal_terms": "Ideal gases at 1 bar, of rigid rotors with unscaled harmonic vibrations, each in one conformer. The entropy of modes under about 100 cm⁻¹ is damped by Grimme's formula. All the methods share these terms.", "rates": "Transition-state theory from the free reactants over each saddle, with Eckart's tunnelling. That is in series with their meeting, as hard spheres 5 Å across, and with the products' parting, by detailed balance with such a meeting (or for a single product, with its falling apart at kT/h). They're forward rates, in the limit of high pressure, with any complex in a steady state. An error of 10 kJ/mol changes one eightfold at 300 °C. The shared entropies' error can be tenfold too, and isn't in the spread."}, "known_errors": ["Against measurements on small molecules, ωB97M-V missed three of our five marks. Its reaction enthalpies are off by 7 kJ/mol on average (8%) in 27 cases with no transition metal, which passed, and by 20 (24%) in 14 with one, which missed. Its 16 rates of abstraction are off threefold on average, which passed. Its 12 other rates are off twentyfold, and their changes between like cases by 106%, which missed. The worst are its only two of transition metals: Ti(NMe2)4 with NH3 is ten million times too slow, for no known reason, and Fe(CO)4 with H2, which changes spin, 20,000 times too fast. Its 20 activation energies are off by 7 kJ/mol (42%), which missed. In that order CCSD(T), which lacks that Ti case, is off by 6%, 16%, elevenfold, eightfold and 21%. Four more cases have no calculated rate. Nearly all the rates are of silanes and germanes, and none is of Mo, W, Ru, Rh or Ir, nor of an exchange between centres, a silylation, an addition to an oxo or a transfer of O.", "In 47 random cases with a rate, most of them small, a separate search from other random starts gave one over ten times higher in 1 (2%), by 300,000 times, and over ten times lower in 2.", "DFT refines only the potential's lowest saddle for a stage, unless that fails. "], "molecules": {"Cu(hfac)(cod)": {"spin": "singlet", "reacting_bonds": ["Cu–O 1.99 Å, order 0.40; summed over that group's 2 donor atoms, 0.80"], "charges_e": ["Cu +0.42"], "dipole_D": 5.46, "symmetry_number": 1}, "HI": {"spin": "singlet", "reacting_bonds": ["H–I 1.61 Å, order 0.99"], "dipole_D": 0.51, "symmetry_number": 1}, "Cu(cod)I": {"spin": "singlet", "reacting_bonds": ["Cu–I 2.41 Å, order 1.00"], "charges_e": ["Cu +0.28"], "dipole_D": 8.4, "symmetry_number": 1}, "Hhfac": {"spin": "singlet", "reacting_bonds": ["H–O 0.99 Å, order 0.88"], "dipole_D": 0.63, "symmetry_number": 1}}, "reaction_enthalpy_at_298_K_kJ_mol": {"ωB97M-V": -11.3, "PW6B95-D3(BJ)": -13.2, "PBE0-D3(BJ)": -17.6, "r²SCAN-D4": 5.9, "range": "23.5 kJ/mol, 196% of their mean size", "signs": "differ"}, "of_which_zero_point_kJ_mol": 14.8, "reaction_entropy_at_298_K_J_mol_K": 50.6, "ωB97M-V_reaction_free_energy_at_1_bar_kJ_mol": {"100 °C": -30.6, "200 °C": -35.9, "300 °C": -41.1, "400 °C": -46.1}, "paths": [{"whole_spin": "singlet", "tries": 176, "path": "The lowest found. A lower one may exist.", "stages": [{"imaginary_mode_cm-1": "139i", "enthalpy_over_the_free_reactants_at_298_K_kJ_mol": {"ωB97M-V": 8.7, "PW6B95-D3(BJ)": 5.1, "PBE0-D3(BJ)": 4.5, "r²SCAN-D4": 14.7, "range": "10.2 kJ/mol, 124% of their mean size", "signs": "agree"}, "of_which_zero_point_kJ_mol": -0.6, "entropy_at_298_K_J_mol_K": -146.5, "parting": ["Cu–O 2.01 Å, order 0.35; summed over that group's 2 donor atoms, 0.43", "H–I 1.65 Å, order 0.85"], "forming": ["Cu–I 2.66 Å, order 0.41", "H–O 1.71 Å, order 0.06"], "charge_on_the_first_reactants_atoms_e": -0.06, "structure_Å": "Cu 0.00 0.00 0.00; C -1.58 1.45 0.12; H -0.97 2.34 0.00; C -1.81 0.70 -1.00; H -1.34 1.06 -1.93; C -2.79 -0.45 -1.14; H -3.12 -0.49 -2.19; H -3.69 -0.23 -0.55; C -2.22 -1.83 -0.78; H -1.57 -2.18 -1.60; H -3.05 -2.56 -0.72; C -1.40 -1.92 0.49; H -0.61 -2.67 0.48; C -1.54 -1.19 1.62; H -0.85 -1.40 2.44; C -2.61 -0.15 1.89; H -2.83 -0.15 2.97; H -3.55 -0.45 1.41; C -2.22 1.29 1.48; H -1.52 1.69 2.23; H -3.12 1.93 1.54; O 1.08 -1.15 -1.25; C 1.40 -0.99 -2.45; C 1.63 0.20 -3.17; H 1.87 0.12 -4.22; C 1.55 1.48 -2.60; O 1.35 1.81 -1.41; C 1.69 2.70 -3.55; F 0.50 3.33 -3.65; F 2.06 2.37 -4.80; F 2.58 3.58 -3.08; C 1.53 -2.32 -3.22; F 2.04 -2.19 -4.46; F 2.32 -3.18 -2.55; F 0.31 -2.89 -3.34; I 1.86 0.90 1.69; H 1.98 1.45 0.14"}], "lowest_complexes_found": [{"what": "the products' complex", "enthalpy_over_the_free_reactants_at_298_K_kJ_mol": {"ωB97M-V": -49.5, "PW6B95-D3(BJ)": -48.2, "PBE0-D3(BJ)": -52.2, "r²SCAN-D4": -36.1, "range": "16.1 kJ/mol, 35% of their mean size", "signs": "agree"}, "entropy_at_298_K_J_mol_K": -142.2, "parting": ["Cu–O 2.24 Å, order 0.13", "H–I 2.57 Å, order 0.17"], "forming": ["Cu–I 2.49 Å, order 0.77", "H–O 0.99 Å, order 0.84"], "charge_on_the_first_reactants_atoms_e": 0.28}]}], "rates": {"°C": [100, 200, 300, 400], "log10_rate_constant_cm3_per_molecule_and_s": {"ωB97M-V": [-15.4, -15.0, -14.8, -14.6], "PW6B95-D3(BJ)": [-14.9, -14.6, -14.5, -14.3], "PBE0-D3(BJ)": [-14.8, -14.6, -14.4, -14.3], "r²SCAN-D4": [-16.2, -15.7, -15.3, -15.1], "range": [1.4, 1.1, 0.9, 0.8]}, "ωB97M-V_log10_chance_per_collision": [-5.7, -5.4, -5.2, -5.1], "ωB97M-V_limited_at_300_°C_by": "a saddle", "ωB97M-V_tunnelling_factor_at_the_highest_saddle": [1.0, 1.0, 1.0, 1.0]}, "run_times": ["search over shapes, conformers and spins, with the learned potential OrbMol-v2 (35 atoms): 229 s on 16 vCPUs (AMD EPYC).", "ωB97X-D3(BJ) relaxations and vibrations, and single points in four functionals, in PySCF (35 atoms): 11,133 s on 32 vCPUs (Intel Xeon).", "search over shapes, conformers and spins, with the learned potential OrbMol-v2, 3 runs (2 to 22 atoms): 7 to 63 s each on 4 vCPUs (AMD EPYC, Intel Xeon).", "ωB97X-D3(BJ) relaxations and vibrations, and single points in four functionals, in PySCF (2 atoms): 11 s on 4 vCPUs (AMD EPYC).", "ωB97X-D3(BJ) relaxations and vibrations, and single points in four functionals, in PySCF (22 atoms): 1,966 s on 8 vCPUs (AMD EPYC).", "ωB97X-D3(BJ) relaxations and vibrations, and single points in four functionals, in PySCF (15 atoms): 933 s on 16 vCPUs (Intel Xeon).", "search for a reaction's path, with the learned potential OrbMol-v2, 2 runs (37 atoms): 1,798 to 2,122 s each on 16 vCPUs (AMD EPYC, Intel Xeon).", "ωB97X-D3(BJ) saddle search and vibrations, and single points in four functionals, in PySCF (37 atoms): 20,156 s on 32 vCPUs (AMD EPYC).", "ωB97X-D3(BJ) relaxation of a complex, its vibrations, and single points in four functionals, in PySCF (37 atoms): 26,311 s on 32 vCPUs (AMD EPYC)."]}